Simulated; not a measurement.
{"reaction": "Rh(acac)(CO) + H2S → RhH(acac)(SH)(CO)", "what": "Oxidative addition in the gas: the metal inserts into the S–H bond of H2S.", "abbreviations": {"acac": "acetylacetonate, C5H7O2"}, "about": "One reaction of two uncharged molecules in the gas. The first is a precursor for atomic layer or chemical vapour deposition, a fragment of one or the product of its earlier exchanges, and the other a co-reactant, etchant, by-product or radical that it may meet. Such reactions run where doses overlap, and are only analogues of those on a surface. The reaction was listed by rule, so the same pair may react faster in another way, and its molecules may never have been made. Each is taken as a monomer, though some, such as BH3 and many of Al's, dimerise. Formulas show which atoms are joined, and no multiple bonds.", "method": {"program": "PySCF 2.15.1, in Gaussian basis sets with density fitting. Elements beyond Kr have scalar-relativistic core potentials, and lighter ones no relativity.", "search": "The learned potential OrbMol-v2 searched each molecule's shapes, conformers and spins. It sought the path from random guesses with the bonds half made, and by drawing the free molecules together, and followed each saddle down on both sides. Isomers of one complex are taken to interconvert freely.", "structures": "The lowest few forms of each molecule and the lowest path's saddles were relaxed in ωB97X-D3(BJ), in def2-TZVP with def2-SVP on C and H. So were that path's intermediates, and the reactants' complex and the deepest one where the potential binds them by over 34 kJ/mol, in one whole spin. That functional also gave the harmonic vibrations (by finite differences), the dipoles, the Mayer bond orders and the Hirshfeld charges, whose free atoms are spherical, spin-restricted Hartree–Fock ones.", "energies": "Single points on those structures in def2-TZVPD, with no counterpoise correction. ωB97M-V is the main method, and each molecule has the spin that is lowest in it. Open shells are unrestricted, and so is a singlet saddle, pair's complex or molecule with a partly filled d shell, where ωB97X-D3(BJ) finds that lower. Those states were tested for stability only in that functional, from which the others start. The d⁰ molecules of Cr, Ru and Os were tested too, unless a doubt says otherwise, but are taken as open shells only where all four functionals prefer that by 8 kJ/mol or more, since exact exchange favours it. Other singlet molecules are restricted and untested. r²SCAN has no exact exchange, and usually puts barriers too low. Spin–orbit coupling is left out, but for the levels of free O, OH and halogen atoms, which are from separate first-order PBE0 runs in our DFT code.", "thermal_terms": "Ideal gases at 1 bar, of rigid rotors with unscaled harmonic vibrations, each in one conformer. The entropy of modes under about 100 cm⁻¹ is damped by Grimme's formula. All the methods share these terms.", "rates": "Transition-state theory from the free reactants over each saddle, with Eckart's tunnelling. That is in series with their meeting, as hard spheres 5 Å across, and with the products' parting, by detailed balance with such a meeting (or for a single product, with its falling apart at kT/h). They're forward rates, in the limit of high pressure, with any complex in a steady state. An error of 10 kJ/mol changes one eightfold at 300 °C. The shared entropies' error can be tenfold too, and isn't in the spread."}, "known_errors": ["Against measurements on small molecules, ωB97M-V missed three of our five marks. Its reaction enthalpies are off by 7 kJ/mol on average (8%) in 27 cases with no transition metal, which passed, and by 20 (24%) in 14 with one, which missed. Its 16 rates of abstraction are off threefold on average, which passed. Its 12 other rates are off twentyfold, and their changes between like cases by 106%, which missed. The worst are its only two of transition metals: Ti(NMe2)4 with NH3 is ten million times too slow, for no known reason, and Fe(CO)4 with H2, which changes spin, 20,000 times too fast. Its 20 activation energies are off by 7 kJ/mol (42%), which missed. In that order CCSD(T), which lacks that Ti case, is off by 6%, 16%, elevenfold, eightfold and 21%. Four more cases have no calculated rate. Nearly all the rates are of silanes and germanes, and none is of Mo, W, Ru, Rh or Ir, nor of an exchange between centres, a silylation, an addition to an oxo or a transfer of O.", "In 47 random cases with a rate, most of them small, a separate search from other random starts gave one over ten times higher in 1 (2%), by 300,000 times, and over ten times lower in 2.", "DFT refines only the potential's lowest saddle for a stage, unless that fails. "], "molecules": {"Rh(acac)(CO)": {"spin": "singlet", "other_spins_over_it_kJ_mol": {"triplet": {"ωB97M-V": 34.5, "PW6B95-D3(BJ)": 41.9, "PBE0-D3(BJ)": 36.0, "r²SCAN-D4": 41.9}}, "charges_e": ["Rh +0.26"], "dipole_D": 2.96, "symmetry_number": 1}, "H2S": {"spin": "singlet", "reacting_bonds": ["S–H 1.34 Å, order 0.99"], "charges_e": ["S -0.13"], "dipole_D": 1.16, "symmetry_number": 2}, "RhH(acac)(SH)(CO)": {"spin": "singlet", "reacting_bonds": ["Rh–S 2.27 Å, order 1.09", "Rh–H 1.49 Å, order 0.95"], "charges_e": ["Rh +0.39"], "dipole_D": 4.75, "symmetry_number": 1}}, "the_parted_bond_in_the_product": "S–H 2.73 Å, order 0.04", "reaction_enthalpy_at_298_K_kJ_mol": {"ωB97M-V": -108.8, "PW6B95-D3(BJ)": -106.7, "PBE0-D3(BJ)": -119.8, "r²SCAN-D4": -143.1, "range": "36.4 kJ/mol, 30% of their mean size", "signs": "agree"}, "of_which_zero_point_kJ_mol": 8.0, "reaction_entropy_at_298_K_J_mol_K": -154.1, "ωB97M-V_reaction_free_energy_at_1_bar_kJ_mol": {"100 °C": -51.1, "200 °C": -35.6, "300 °C": -20.3, "400 °C": -5.1}, "paths": [{"whole_spin": "singlet", "tries": 88, "path": "The lowest found. A lower one may exist.", "stages": [{"saddle_between": "the reactants' complex and the product, by descents on the potential, whose saddle is like this one", "imaginary_mode_cm-1": "606i", "enthalpy_over_the_free_reactants_at_298_K_kJ_mol": {"ωB97M-V": -95.8, "PW6B95-D3(BJ)": -98.3, "PBE0-D3(BJ)": -112.2, "r²SCAN-D4": -132.6, "range": "36.8 kJ/mol, 34% of their mean size", "signs": "agree"}, "of_which_zero_point_kJ_mol": 3.9, "entropy_at_298_K_J_mol_K": -157.5, "parting": ["S–H 1.84 Å, order 0.32"], "forming": ["Rh–S 2.30 Å, order 0.90", "Rh–H 1.55 Å, order 0.71"], "charge_on_the_first_reactants_atoms_e": 0.11, "structure_Å": "Rh 0.00 0.00 0.00; C 3.48 2.47 -0.75; H 4.24 2.49 -1.54; H 3.97 2.32 0.23; H 2.98 3.45 -0.71; C 2.45 1.39 -0.96; O 1.55 1.35 -0.06; C 2.55 0.55 -2.08; H 3.39 0.72 -2.75; C 1.64 -0.46 -2.42; C 1.87 -1.27 -3.67; H 0.99 -1.16 -4.33; H 2.77 -0.97 -4.21; H 1.94 -2.34 -3.41; O 0.60 -0.79 -1.76; C -0.57 0.71 1.62; O -0.90 1.14 2.62; S -1.80 -1.42 -0.05; H -0.10 -1.41 0.64; H -1.42 -2.07 -1.16"}], "lowest_complexes_found": [{"what": "the reactants' complex", "enthalpy_over_the_free_reactants_at_298_K_kJ_mol": {"ωB97M-V": -131.0, "PW6B95-D3(BJ)": -131.7, "PBE0-D3(BJ)": -142.0, "r²SCAN-D4": -148.1, "range": "17.1 kJ/mol, 12% of their mean size", "signs": "agree"}, "entropy_at_298_K_J_mol_K": -148.2, "parting": ["S–H 1.35 Å, order 0.95"], "forming": ["Rh–S 2.28 Å, order 0.73", "Rh–H 2.82 Å, order 0.00"], "charge_on_the_first_reactants_atoms_e": -0.2}]}], "rates": {"°C": [100, 200, 300, 400], "log10_rate_constant_cm3_per_molecule_and_s": {"ωB97M-V": [-9.4, -9.3, -9.3, -9.3], "PW6B95-D3(BJ)": [-9.4, -9.3, -9.3, -9.3], "PBE0-D3(BJ)": [-9.4, -9.3, -9.3, -9.3], "r²SCAN-D4": [-9.4, -9.3, -9.3, -9.3], "range": [0.0, 0.0, 0.0, 0.0]}, "ωB97M-V_log10_chance_per_collision": [0.0, 0.0, 0.0, 0.0], "ωB97M-V_limited_at_300_°C_by": "the reactants' meeting, so this is only a ceiling, and the need to line up can make the real rate far lower", "ωB97M-V_tunnelling_factor_at_the_highest_saddle": [1.0, 1.0, 1.0, 1.0]}, "doubts": ["A single product has to lose its energy in collisions, so at a reactor's low pressure the rate can be far lower, or the product may fall apart in another way.", "Some of these results are doubtful; see the notes after them."], "notes_on_the_results": {"doubts": ["Its highest saddle lies below the free reactants in electronic energy, where transition-state theory overstates the rate. No barrier was sought on the way into the complex before it."]}, "run_times": ["search over shapes, conformers and spins, with the learned potential OrbMol-v2, 3 runs (3 to 20 atoms): 6 to 154 s each on 4 vCPUs (AMD EPYC, Intel Xeon).", "ωB97X-D3(BJ) relaxations and vibrations, and single points in four functionals, in PySCF (17 atoms): 3,216 s on 8 vCPUs (AMD EPYC).", "ωB97X-D3(BJ) relaxations and vibrations, and single points in four functionals, in PySCF (3 atoms): 7 s on 4 vCPUs (Intel Xeon).", "ωB97X-D3(BJ) relaxations and vibrations, and single points in four functionals, in PySCF (20 atoms): 3,047 s on 16 vCPUs (Intel Xeon).", "search for a reaction's path, with the learned potential OrbMol-v2 (20 atoms): 673 s on 16 vCPUs (Intel Xeon).", "ωB97X-D3(BJ) saddle search and vibrations, and single points in four functionals, in PySCF (20 atoms): 1,535 s on 16 vCPUs (AMD EPYC).", "ωB97X-D3(BJ) relaxation of a complex, its vibrations, and single points in four functionals, in PySCF (20 atoms): 1,774 s on 16 vCPUs (AMD EPYC)."]}